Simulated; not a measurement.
{"property": "ideal tensile strength", "host": "TaAl3", "host_structure": "D0₂₂", "load": "tension along [0 0 1]", "hydrostatic_pressure_GPa": 8, "series": ["The ideal strength of D0₂₂ TaAl3 in tension along [0 0 1], by pressure"], "definition": "The crystal is stretched along [0 0 1], which is z, with its atoms and the other five stresses relaxed. The x axis is along [1 0 0]. The pressure, which is negative in tension, is applied first and kept. Strains are from that state, and stresses are beyond it. The ideal strength is the first peak of the true stress against the engineering strain, along a path that keeps the cell's periodicity and the symmetry that the load leaves. It is an upper bound for a crystal with no defects, and real ones usually fail far below it.", "method": "r²SCAN, PBEsol and RPBE each relaxed the crystal and followed its own path, in VASP 6.6.1 (a patched build), in a cell of 4 atoms with 3,087 k-points and Methfessel–Paxton smearing of 0.2 eV. All values are from plane waves to 600 eV and the PAW datasets Ta_sv_GW and Al. Stresses were corrected for the basis's Pulay stress. An optimiser of ours relaxed whatever the load's symmetry leaves free, until what was left should change the stress by about 1% or 0.02 GPa, though a point, even the peak, can be some 6% high where the crystal is about to give way. The highest point was then nudged, within that symmetry, and relaxed again more tightly. A fall of under 2% or 0.12 GPa isn't counted as a peak. The peak is the highest calculated point, so its strain can be off by half a step, and its stress can be about 2% low. The runs had no spin, and at the highest stress a start from parallel moments found no lower state. r²SCAN's path was tested near its highest stress, and further back if it was unstable there. The test took the phonons by finite displacements (Phonopy), at the 8 wavevectors of a supercell of 32 atoms with 216 k-points, and long waves in every direction from the elastic constants under that stress. It misses instabilities at other wavevectors, and any that has healed by that strain. Wavevectors are in the conventional cell's reciprocal vectors. A long wave's stiffness isn't given where a phonon at Γ is imaginary. There is no spin–orbit coupling, zero-point motion or temperature.", "known_errors": "Values of this sort haven't been checked against measurements. In a sample of cases, a finer k-mesh with less smearing moved most peaks by under 1%, but several metals' by up to 7%. Where a curve pauses, the mesh can also decide whether that pause counts as the first peak, and so change the value severalfold. Single points in a second code, our DFT code, on the same structures gave most peak stresses within 2%, and all over 1 GPa within 6%. A metal's first slope is less certain than its peak. ", "peak_stress_GPa": {"r2SCAN": 42.0, "PBEsol": 40.3, "RPBE": 36.8}, "agreement": "The methods span 5.2 GPa, or 13% of their mean size.", "strain_at_the_peak_percent": {"r2SCAN": 27.5, "PBEsol": 27.5, "RPBE": 27.5}, "how_the_path_ends": {"r2SCAN, PBEsol and RPBE": "The stress passes through a smooth peak."}, "earlier_instability": "In r²SCAN the path becomes unstable at about 17.1% strain and 37.3 GPa, which is 89% of its highest stress, by a soft phonon at q = (0.5, 0.5, 0). Beyond that the crystal would leave this path. It may fail there, or turn into a less symmetric form that carries more, which wasn't followed.", "unstrained_crystal": {"space_group": "I4/mmm (139)", "conventional_cell_to_which_the_indices_refer": {"r2SCAN": {"a_ang": 3.77, "c_ang": 8.349}, "PBEsol": {"a_ang": 3.766, "c_ang": 8.352}, "RPBE": {"a_ang": 3.811, "c_ang": 8.444}}, "structure_r2SCAN": {"cell_ang": [[-1.885, 1.885, 4.175], [1.885, -1.885, 4.175], [1.885, 1.885, -4.175]], "atoms_ang": ["Ta 0.000 0.000 0.000", "Al 0.000 0.000 4.175", "Al 0.000 1.885 2.087", "Al 1.885 0.000 2.087"]}}, "path_r2SCAN": {"columns": ["strain_percent", "stress_GPa", "enthalpy_meV_per_atom", "volume_change_percent", "strain_along_x_percent", "strain_along_y_percent", "the_Ta–Al_bond_that_stretches_most_ang"], "rows": ["0.0 | -0.01 | 0.0 | 0.0 | 0.0 | 0.0 | 2.812", "1.0 | 3.21 | 1.5 | 0.7 | -0.2 | -0.2 | 2.826", "2.5 | 7.82 | 9.1 | 1.7 | -0.4 | -0.4 | 2.846", "5.0 | 14.9 | 35.2 | 3.5 | -0.7 | -0.7 | 2.882", "7.5 | 21.3 | 76.5 | 5.3 | -1.0 | -1.0 | 2.918", "10.0 | 26.8 | 131.0 | 7.2 | -1.3 | -1.3 | 2.956", "12.5 | 31.3 | 196.6 | 9.2 | -1.5 | -1.5 | 2.994", "15.0 | 35.0 | 271.1 | 11.2 | -1.7 | -1.7 | 3.033", "17.5 | 37.7 | 352.5 | 13.2 | -1.8 | -1.8 | 3.072", "20.0 | 39.7 | 438.9 | 15.2 | -2.0 | -2.0 | 3.112", "22.5 | 41.1 | 528.6 | 17.2 | -2.2 | -2.2 | 3.153", "25.0 | 41.8 | 620.5 | 19.3 | -2.3 | -2.3 | 3.193", "27.5 | 42.0 | 713.1 | 21.3 | -2.5 | -2.5 | 3.235", "30.0 | 41.8 | 805.3 | 23.4 | -2.6 | -2.6 | 3.277", "32.5 | 41.1 | 896.3 | 25.5 | -2.7 | -2.7 | 3.319"]}, "tests_of_stability_r2SCAN": {"columns": ["strain_percent", "lowest_phonon", "stiffness_of_the_softest_long_wave_GPa"], "rows": ["15.0 | 1.43 THz at q = (0.5, 0.5, 0) | 37.1", "17.5 | 0.66i THz at q = (0.5, 0.5, 0) | 28.9", "20.0 | 1.74i THz at q = (0.5, 0.5, 0) | 21.2", "22.5 | 2.48i THz at q = (0.5, 0.5, 0) | –"]}, "path_PBEsol_strain_percent_and_stress_GPa": "0.0 0.01; 1.0 3.09; 2.5 7.53; 5.0 14.4; 7.5 20.5; 10.0 25.7; 12.5 30.1; 15.0 33.5; 17.5 36.1; 20.0 38.1; 22.5 39.4; 25.0 40.1; 27.5 40.3; 30.0 40.2; 32.5 39.6; 35.0 38.8", "path_RPBE_strain_percent_and_stress_GPa": "0.0 -0.02; 1.0 2.86; 2.5 7.0; 5.0 13.4; 7.5 19.0; 10.0 23.8; 12.5 27.8; 15.0 30.9; 17.5 33.3; 20.0 35.0; 22.5 36.1; 25.0 36.7; 27.5 36.8; 30.0 36.6; 32.5 36.1", "at_the_highest_stress_r2SCAN": {"space_group": "I4/mmm (139)", "stresses_xx_yy_zz_yz_xz_xy_GPa_tension_positive": [-0.06, -0.06, 42.0, 0.0, 0.0, 0.0], "bonds_in_the_cell_with_their_lengths_unstrained_and_here_ang": ["8 Ta–Al: 2.81 to 3.23", "8 Al–Al: 2.81 to 3.23", "4 Ta–Al: 2.67 to 2.60", "4 Al–Al: 2.67 to 2.60"], "structure": {"cell_ang": [[-1.839, 1.839, 5.323], [1.839, -1.839, 5.323], [1.839, 1.839, -5.323]], "atoms_ang": ["Ta 0.000 0.000 0.000", "Al 0.000 0.000 5.323", "Al 0.000 1.839 2.661", "Al 1.839 0.000 2.661"]}}, "run_times": ["r²SCAN relaxation of the crystal, in VASP, 2 runs (4 atoms): 294 to 631 s each on 16 vCPUs (AMD EPYC, Intel Xeon).", "r²SCAN relaxations along the path, in VASP, 2 runs (4 atoms): 408 to 1,299 s each on 16 vCPUs (AMD EPYC, Intel Xeon).", "r²SCAN single point at the peak, and a trial of moments, in VASP (4 atoms): 543 s on 16 vCPUs (AMD EPYC).", "r²SCAN phonons and stiffness of the unstrained crystal, in VASP (32 atoms): 1,838 s on 32 vCPUs (Intel Xeon).", "r²SCAN phonons and stiffness of the strained crystal, in VASP, 4 runs (32 atoms): 1,917 to 3,940 s each on 32 vCPUs (AMD EPYC, Intel Xeon).", "PBEsol relaxation of the crystal, in VASP (4 atoms): 155 s on 16 vCPUs (AMD EPYC).", "PBEsol relaxations along the path, in VASP (4 atoms): 1,083 s on 16 vCPUs (AMD EPYC).", "RPBE relaxation of the crystal, in VASP (4 atoms): 141 s on 16 vCPUs (AMD EPYC).", "RPBE relaxations along the path, in VASP (4 atoms): 664 s on 16 vCPUs (Intel Xeon)."]}